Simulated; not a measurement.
{"subject": "Segregation of Pb to the Σ9 (221)[1-10] symmetric tilt boundary of Al (fcc)", "series": ["Guests at the Σ9 (221)[1-10] symmetric tilt boundary of Al (fcc), in which the guest changes", "Pb at the grain boundaries of Al (fcc), in which the boundary changes", "Pb at the Σ9 (221)[1-10] symmetric tilt boundary of fcc metals, in which the host changes"], "method": "Plane-wave PAW r²SCAN, at a cutoff of 330 eV, with no spin–orbit coupling, zero-point energy or entropy. The periodic cell has 160 sites and one guest for every 0.96 nm² of the boundary, 10.2 Å from its images. Its size is fixed, and its second boundary, whose atoms are held, is 13.7 Å away. The learned potential PET-MAD proposed forms at the boundary from 21 starts. r²SCAN relaxed 6 of those forms, mostly the likeliest to be lowest. The perfect crystal, in a cell of 256 sites, was searched likewise. The starts had the guest both on sites and in holes, and an atom that it replaces goes to the perfect crystal. A guest beside a vacancy wasn't tried, and a large one may lie lower there. Relaxations ran to 0.015 eV/Å, looser than the program's default, on 4 k-points with a Gaussian smearing of 0.25 eV. Each energy is a single point on 22 k-points, at a smearing of 0.15 eV, with a search for lower electronic states, extrapolated to no smearing. In those the program solves a few k-points and interpolates to the rest, which isn't its default, and the search's trials take a coarser mesh. The other cells' meshes are about as dense. The other methods are such single points on r²SCAN's lowest structures, scaled to their own volume of Al: PBEsol (300 eV, lengths × 1.0048) and RPBE (300 eV, lengths × 1.0177). Neighbours are an element's atoms up to 1.25 times as far as its nearest. A segregation energy is a form's energy less that of the guest's lowest form in the perfect crystal, so a negative one means that the boundary binds it. Whether the guest would dissolve or precipitate isn't tested.", "known_errors": "In our tests on 14 cases in metals, twice the area moved the lowest segregation energy by 0.04 eV on average (6% of the mean size, and at most 0.20 eV), and the change in the work of separation by 0.05 eV on average (5% of the mean size, and at most 0.39 eV). Harder searches on other potentials found a form over 0.05 eV lower, in the bulk or at the boundary, in none of 40 random cases, and on the faces in 1 of 40.", "lab_check": "This sort missed its lab check, of segregation energies in metals. Differences between guests' enthalpies in one metal were off by 0.43 eV, or 139% of their measured size. The median of three of our higher-energy boundaries stood for a polycrystal. Ours is the lowest site's energy at 0 K, while a measurement is made hot, and averages over many sites.", "clean_boundary": {"method": "r²SCAN", "crystal": "fcc", "sigma": 9, "disorientation_deg": 38.94, "energy_J_m2": 0.585, "excess_volume_A": 0.42, "work_of_separation_J_m2": 1.55, "roomiest_hole_radius_A": 2.22, "roomiest_hole_radius_in_the_bulk_A": 2.0, "repeat_in_coincidence_cells": 1, "found_by": "A search of 1,382 trials on interatomic potentials, ranked by the learned PET-MAD, varied the grains' slide, the boundary's number of atoms and its repeat, at the crystal's composition. r²SCAN relaxed the lowest candidates, and this is the lowest of those that ended soundly, or the simplest that ties with it. Another form lies within 3% of its energy."}, "in_the_perfect_crystal": [{"form": "in place of Al", "r²SCAN": {"site_without_the_guest": {"neighbours": "12 Al at a mean 2.82 Å", "Voronoi_volume_A3": 15.9}, "guest_to_neighbours_A": {"Al": [2.95, 2.95, 2.95, 2.95, 2.95, 2.95, 2.95, 2.95, 2.95, 2.95, 2.95, 2.95]}, "guest_Voronoi_volume_A3": 18.2, "largest_move_of_the_host_A": 0.13, "guest_Bader_charge_e": -0.99}}], "at_the_boundary": [{"form": "in place of Al, 1.2 Å from the plane (the roomiest site)", "such_places_per_nm2": 8.36, "r²SCAN": {"site_without_the_guest": {"neighbours": "10 Al at a mean 2.80 Å", "Voronoi_volume_A3": 17.5}, "guest_off_that_site_A": 0.45, "guest_to_neighbours_A": {"Al": [2.77, 2.86, 2.86, 2.95, 2.96, 3.12, 3.13, 3.13, 3.13, 3.14, 3.25]}, "guest_Voronoi_volume_A3": 20.4, "largest_move_of_the_host_A": 0.3, "guest_Bader_charge_e": -0.68, "segregation_energy_eV": -0.76}}, {"form": "in place of Al, 0.6 Å from the plane", "such_places_per_nm2": 8.36, "r²SCAN": {"site_without_the_guest": {"neighbours": "10 Al at a mean 2.79 Å", "Voronoi_volume_A3": 16.9}, "guest_to_neighbours_A": {"Al": [2.8, 2.93, 2.94, 2.94, 2.94, 2.95, 2.95, 2.96, 2.96, 3.01]}, "guest_Voronoi_volume_A3": 20.0, "largest_move_of_the_host_A": 0.23, "guest_Bader_charge_e": -0.94, "segregation_energy_eV": -0.66}}, {"form": "in place of Al, 1.8 Å from the plane", "such_places_per_nm2": 8.36, "r²SCAN": {"site_without_the_guest": {"neighbours": "11 Al at a mean 2.84 Å", "Voronoi_volume_A3": 17.2}, "guest_off_that_site_A": 0.37, "guest_to_neighbours_A": {"Al": [2.85, 2.85, 2.91, 2.92, 2.96, 2.96, 3.1, 3.16, 3.16, 3.18, 3.18, 3.23, 3.52]}, "guest_Voronoi_volume_A3": 20.0, "largest_move_of_the_host_A": 0.25, "guest_Bader_charge_e": -0.69, "segregation_energy_eV": -0.64}}, {"form": "in place of Al, 2.5 Å from the plane", "such_places_per_nm2": 8.36, "r²SCAN": {"site_without_the_guest": {"neighbours": "11 Al at a mean 2.82 Å", "Voronoi_volume_A3": 17.0}, "guest_off_that_site_A": 0.33, "guest_to_neighbours_A": {"Al": [2.85, 2.85, 2.86, 2.86, 2.94, 2.94, 3.05, 3.05, 3.1, 3.1, 3.22]}, "guest_Voronoi_volume_A3": 19.7, "largest_move_of_the_host_A": 0.25, "guest_Bader_charge_e": -0.83, "segregation_energy_eV": -0.5}}, {"form": "in place of Al, 3.9 Å from the plane", "such_places_per_nm2": 8.36, "r²SCAN": {"site_without_the_guest": {"neighbours": "12 Al at a mean 2.83 Å", "Voronoi_volume_A3": 16.1}, "guest_to_neighbours_A": {"Al": [2.93, 2.93, 2.94, 2.94, 2.94, 2.94, 2.98, 2.99, 2.99, 3.12, 3.12, 3.14]}, "guest_Voronoi_volume_A3": 18.9, "largest_move_of_the_host_A": 0.39, "guest_Bader_charge_e": -0.85, "segregation_energy_eV": -0.22}}, {"form": "in place of Al, 3.2 Å from the plane (the tightest site)", "such_places_per_nm2": 8.36, "r²SCAN": {"site_without_the_guest": {"neighbours": "12 Al at a mean 2.82 Å", "Voronoi_volume_A3": 15.8}, "guest_to_neighbours_A": {"Al": [2.9, 2.91, 2.91, 2.93, 2.93, 2.94, 2.94, 2.94, 3.01, 3.01, 3.02, 3.02]}, "guest_Voronoi_volume_A3": 18.2, "largest_move_of_the_host_A": 0.3, "guest_Bader_charge_e": -0.94, "segregation_energy_eV": -0.03}}], "lowest_form": {"segregation_energy_eV": {"r²SCAN": -0.76, "PBEsol": -0.65, "RPBE": -0.67}, "agreement": "The methods agree on the sign. In r²SCAN, PBEsol and RPBE the boundary binds the guest. They span 0.11 eV, or 14% of the largest."}, "cohesion": {"method": "The cell is parted at the weakest cut that was found for the clean boundary (others may be as weak) by 13 Å of vacuum, with a dipole correction, and relaxed. The change in the work of separation is the guest's energy on the faces less that in its lowest form at the boundary (Rice and Wang's measure), so a positive one strengthens it and a negative one embrittles it. This is ideal brittle parting, with no plasticity, and it matters only as far as the guest gathers there. r²SCAN relaxed 4 of the potential's forms on the faces.", "lab_check": "This sort passed its lab check, of the sign of a guest's effect on cohesion in metals. Most of those measurements are loose, and the size of the change is unchecked.", "with_the_guest_in_its_lowest_form_on_or_just_under_either_face": {"form": "added, 1.2 Å beyond the outermost plane of a face", "r²SCAN": {"guest_to_neighbours_A": {"Al": [2.93, 2.93, 3.03, 3.05, 3.05]}, "largest_move_of_the_host_A": 0.24, "guest_Bader_charge_e": -0.28, "change_in_work_function_eV": -0.04, "segregation_energy_eV": -2.33}, "change_in_work_of_separation_eV_per_guest": {"r²SCAN": -1.57, "PBEsol": -1.21, "RPBE": -1.4}, "at_this_coverage": {"r²SCAN": {"J_m2": -0.26, "percent_of_the_clean_work": -17.0}}, "agreement": "The methods agree on the sign. In r²SCAN, PBEsol and RPBE it lowers the work of separation of the boundary. They span 0.36 eV, or 23% of the largest."}, "with_the_guest_left_where_that_cut_finds_it": {"form": "0.9 Å beyond the outermost plane of a face, with one Al site left empty 1.6 Å away", "r²SCAN": {"site_without_the_guest": {"neighbours": "9 Al at a mean 2.81 Å"}, "guest_off_that_site_A": 1.58, "guest_to_neighbours_A": {"Al": [3.07, 3.07, 3.14, 3.14, 3.17, 3.17]}, "largest_move_of_the_host_A": 0.2, "guest_Bader_charge_e": -0.06, "change_in_work_function_eV": -0.09, "segregation_energy_eV": -1.93}, "change_in_work_of_separation_eV_per_guest": {"r²SCAN": -1.17, "PBEsol": -0.83, "RPBE": -1.05}, "at_this_coverage": {"r²SCAN": {"J_m2": -0.2, "percent_of_the_clean_work": -12.6}}, "agreement": "The methods agree on the sign. In r²SCAN, PBEsol and RPBE it lowers the work of this parting, which isn't the easiest. They span 0.34 eV, or 29% of the largest."}}, "structure": {"about": "The lowest form at the boundary, relaxed in r²SCAN, in Å, from the guest outwards. The boundary is normal to z.", "cell": [[5.649, 8.474, 0.0], [-5.649, 8.474, 0.0], [0.0, 0.0, 27.466]], "atoms": "Pb 0.00 0.00 0.00; Al 0.01 -2.36 1.44; Al 1.53 2.41 0.16; Al -1.53 2.41 0.16; Al -2.92 -0.08 -0.43; Al 2.92 -0.08 -0.43; Al -1.42 -2.58 -1.04; Al 1.43 1.28 -2.47; Al 1.43 -2.58 -1.04; Al -1.43 1.29 -2.47; Al 0.01 1.71 2.63; Al 0.01 -1.10 -3.06; Al -1.38 -0.68 3.31; Al 1.41 -0.68 3.31; Al -2.78 -2.11 1.38; Al 2.81 -2.12 1.38; Al 0.00 3.64 -1.78; Al -2.80 1.61 2.57; Al 2.82 1.61 2.56; Al -2.81 -1.11 -3.05; Al 2.82 -1.11 -3.04; Al -1.38 4.13 2.12; Al 1.41 4.13 2.12; Al -2.85 3.65 -1.82; Al 2.86 3.65 -1.81; Al -4.24 1.27 -2.49; Al 4.25 1.27 -2.49; Al 0.01 -3.05 4.09; Al -1.45 -4.47 2.12; Al 1.47 -4.47 2.12; Al 0.01 -4.85 -1.79; Al 0.01 2.68 -4.44; Al -1.40 0.31 -5.09; Al 1.42 0.31 -5.09; Al -1.40 -3.43 -3.78; Al 1.41 -3.43 -3.78; Al 0.02 0.74 5.34; Al -4.21 -0.66 3.31; Al 4.24 -0.66 3.31; Al -1.40 3.08 4.68; Al 1.43 3.08 4.68; Al -2.80 -3.01 4.08; Al 2.83 -3.01 4.08; Al -2.82 2.68 -4.45; Al 2.83 2.68 -4.45; Al -2.80 0.73 5.33; Al 2.83 0.73 5.33; Al 0.01 -2.03 -5.75; Al -1.40 5.93 -1.02; Al 1.42 5.93 -1.02; Al -1.40 -1.60 6.02; Al 1.42 -1.60 6.02; Al 1.38 -6.27 0.16; Al -1.38 -6.27 0.16; Al -1.41 5.04 -3.76; Al 1.42 5.04 -3.76; Al 0.01 6.39 1.39; Al -4.22 0.30 -5.09; Al 4.24 0.30 -5.09; Al -2.81 -2.04 -5.75; Al 2.83 -2.04 -5.75; Al 0.01 5.48 4.09; Al 0.01 1.73 -7.09; Al -1.40 -5.43 4.68; Al 1.43 -5.43 4.68; Al 0.01 -5.79 -4.45; Al 0.01 -6.86 2.58; Al -4.22 -1.59 6.02; Al 4.25 -1.59 6.02; Al -1.40 4.08 -6.43; Al 1.43 4.08 -6.43; Al -1.40 2.15 7.35; Al 1.43 2.15 7.35; Al 0.02 -3.98 6.70; Al -2.81 1.72 -7.09; Al 2.84 1.72 -7.09; Al -1.40 -0.66 -7.74; Al 1.43 -0.66 -7.74; Al -1.40 -4.39 -6.44; Al 1.42 -4.39 -6.44; Al 0.01 7.36 -3.06; Al 0.02 -0.20 8.02; Al 0.02 4.50 6.69; Al -2.81 -3.98 6.69; Al 2.84 -3.97 6.69; Al 0.00 8.37 -0.45; Al -2.81 -0.20 8.02; Al 2.84 -0.19 8.02; Al 0.01 6.43 -5.75; Al -4.22 -0.66 -7.75; Al 4.25 -0.66 -7.75; Al 0.02 -3.00 -8.42; Al -1.39 -2.54 8.68; Al 1.43 -2.54 8.68; Al -2.81 -3.00 -8.42; Al 2.84 -3.00 -8.42; Al 0.02 -7.74 5.33; Al -1.40 3.14 -9.10; Al 0.02 0.75 -9.69; Al 1.43 3.14 -9.10; Al 0.01 -6.75 -7.09; Al -1.40 -6.33 7.35; Al 1.43 -6.33 7.35; Al 0.02 3.56 9.35; Al 0.02 5.47 -8.42; Al -2.80 0.75 -9.69; Al 2.84 0.75 -9.69; Al -1.39 1.22 10.02; Al 1.43 1.22 10.02; Al -2.80 3.56 9.35; Al 2.85 3.56 9.35; Al 0.02 -4.92 9.35; Al -1.39 5.93 8.68; Al 1.43 5.93 8.68; Al -1.39 -5.34 -9.10; Al -1.39 -1.61 -10.43; Al 1.43 -5.34 -9.10; Al 1.43 -1.61 -10.43; Al 0.02 -1.12 10.70; Al -4.22 1.22 10.02; Al 4.26 1.22 10.02; Al -2.80 -1.12 10.70; Al 2.84 -1.11 10.70; Al -4.22 -1.61 -10.43; Al 4.26 -1.61 -10.43; Al 0.02 8.28 8.02; Al 0.02 -3.92 -11.14; Al -1.39 -3.49 11.29; Al 1.43 -3.49 11.29; Al -1.39 2.13 -11.70; Al 1.43 2.13 -11.70; Al 0.02 4.56 -11.14; Al -2.80 -3.92 -11.14; Al 2.85 -3.92 -11.14; Al 0.02 2.62 12.03; Al 0.02 -0.16 -12.33; Al 0.02 -7.72 -9.70; Al -1.39 4.98 11.29; Al 1.43 4.98 11.29; Al -4.22 2.13 -11.70; Al -2.80 2.62 12.03; Al 2.85 2.62 12.03; Al -2.80 -0.16 -12.33; Al 2.85 -0.16 -12.33; Al -1.39 0.32 12.74; Al 1.43 0.32 12.74; Al 0.02 7.36 10.70; Al -1.39 -6.35 -11.70; Al 0.02 -5.85 12.03; Al -4.22 0.32 12.74; Al 4.26 0.32 12.74; Al 0.02 -2.11 13.30; Al -2.80 -2.11 13.30; Al 2.85 -2.11 13.30; Al -1.39 4.08 -13.53; Al 1.43 4.08 -13.53; Al -1.39 -4.39 -13.53; Al 1.43 -4.39 -13.53; Al 0.02 6.36 13.30; Al 0.02 8.32 -12.33"}, "run_times": ["relaxations with the learned potential PET-MAD, which propose the guest's sites, 3 runs (160 to 256 atoms): 196 to 507 s each on 16 vCPUs (AMD EPYC).", "r²SCAN relaxation, 18 runs (160 to 257 atoms): 37 to 214 s each on 8 vCPUs (AMD EPYC).", "r²SCAN single point, with a search for lower electronic states, in the DFT code, 6 runs (160 to 256 atoms): 18 to 22 s each on one H200.", "PBEsol stresses of the perfect crystal, for its lattice, in the DFT code (1 atoms): 4 s on 16 vCPUs (AMD EPYC).", "PBEsol single point, with a search for lower electronic states, in the DFT code, 6 runs (160 to 256 atoms): 14 to 28 s each on one H200.", "RPBE stresses of the perfect crystal, for its lattice, in the DFT code (1 atoms): 4 s on 16 vCPUs (AMD EPYC).", "RPBE single point, with a search for lower electronic states, in the DFT code, 7 runs (160 to 256 atoms): 12 to 18 s each on one H200.", "r²SCAN single point, with a search for lower electronic states, in the DFT code, 6 runs (160 atoms): 97 to 151 s each on 16 vCPUs (AMD EPYC).", "r²SCAN single point, with a search for lower electronic states, in the DFT code (160 atoms): 22 s on one H100.", "PBEsol single point, with a search for lower electronic states, in the DFT code (160 atoms): 15 s on one H100."]}